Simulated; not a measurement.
{"reaction": "Ru(CH2CHCH2)2(cod) + N2H4 → Ru(CH2CHCH2)(NH2NH)(cod) + CH3CHCH2", "what": "Protolysis in the gas: the NH2NH of N2H4 takes the place of CH2CHCH2 on Ru, and that leaves with its H.", "abbreviations": {"cod": "1,5-cyclooctadiene, C8H12", "CH2CHCH2": "allyl"}, "about": "One reaction of two uncharged molecules in the gas. The first is a precursor for atomic layer or chemical vapour deposition, a fragment of one or the product of its earlier exchanges, and the other a co-reactant, etchant, by-product or radical that it may meet. Such reactions run where doses overlap, and are only analogues of those on a surface. The reaction was listed by rule, so the same pair may react faster in another way, and its molecules may never have been made. Each is taken as a monomer, though some, such as BH3 and many of Al's, dimerise. Formulas show which atoms are joined, and no multiple bonds.", "method": {"program": "PySCF 2.15.1, in Gaussian basis sets with density fitting. Elements beyond Kr have scalar-relativistic core potentials, and lighter ones no relativity.", "search": "The learned potential OrbMol-v2 searched each molecule's shapes, conformers and spins. It sought the path from random guesses with the bonds half made, and by drawing the free molecules together, and followed each saddle down on both sides. Isomers of one complex are taken to interconvert freely.", "structures": "The lowest few forms of each molecule and the lowest path's saddles were relaxed in ωB97X-D3(BJ), in def2-TZVP with def2-SVP on C and H. So were that path's intermediates, and the reactants' complex and the deepest one where the potential binds them by over 34 kJ/mol, in one whole spin. That functional also gave the harmonic vibrations (by finite differences), the dipoles, the Mayer bond orders and the Hirshfeld charges, whose free atoms are spherical, spin-restricted Hartree–Fock ones.", "energies": "Single points on those structures in def2-TZVPD, with no counterpoise correction. ωB97M-V is the main method, and each molecule has the spin that is lowest in it. Open shells are unrestricted, and so is a singlet saddle, pair's complex or molecule with a partly filled d shell, where ωB97X-D3(BJ) finds that lower. Those states were tested for stability only in that functional, from which the others start. The d⁰ molecules of Cr, Ru and Os were tested too, unless a doubt says otherwise, but are taken as open shells only where all four functionals prefer that by 8 kJ/mol or more, since exact exchange favours it. Other singlet molecules are restricted and untested. r²SCAN has no exact exchange, and usually puts barriers too low. Spin–orbit coupling is left out, but for the levels of free O, OH and halogen atoms, which are from separate first-order PBE0 runs in our DFT code.", "thermal_terms": "Ideal gases at 1 bar, of rigid rotors with unscaled harmonic vibrations, each in one conformer. The entropy of modes under about 100 cm⁻¹ is damped by Grimme's formula. All the methods share these terms.", "rates": "Transition-state theory from the free reactants over each saddle, with Eckart's tunnelling. That is in series with their meeting, as hard spheres 5 Å across, and with the products' parting, by detailed balance with such a meeting (or for a single product, with its falling apart at kT/h). They're forward rates, in the limit of high pressure, with any complex in a steady state. An error of 10 kJ/mol changes one eightfold at 300 °C. The shared entropies' error can be tenfold too, and isn't in the spread."}, "known_errors": ["Against measurements on small molecules, ωB97M-V missed three of our five marks. Its reaction enthalpies are off by 7 kJ/mol on average (8%) in 27 cases with no transition metal, which passed, and by 20 (24%) in 14 with one, which missed. Its 16 rates of abstraction are off threefold on average, which passed. Its 12 other rates are off twentyfold, and their changes between like cases by 106%, which missed. The worst are its only two of transition metals: Ti(NMe2)4 with NH3 is ten million times too slow, for no known reason, and Fe(CO)4 with H2, which changes spin, 20,000 times too fast. Its 20 activation energies are off by 7 kJ/mol (42%), which missed. In that order CCSD(T), which lacks that Ti case, is off by 6%, 16%, elevenfold, eightfold and 21%. Four more cases have no calculated rate. Nearly all the rates are of silanes and germanes, and none is of Mo, W, Ru, Rh or Ir, nor of an exchange between centres, a silylation, an addition to an oxo or a transfer of O.", "In 47 random cases with a rate, most of them small, a separate search from other random starts gave one over ten times higher in 1 (2%), by 300,000 times, and over ten times lower in 2.", "DFT refines only the potential's lowest saddle for a stage, unless that fails. "], "molecules": {"Ru(CH2CHCH2)2(cod)": {"spin": "singlet", "reacting_bonds": ["Ru–C 2.17 Å, order 0.49; summed over that group's 3 donor atoms, 1.85"], "charges_e": ["Ru +0.40"], "dipole_D": 0.11, "symmetry_number": 2}, "N2H4": {"spin": "singlet", "reacting_bonds": ["H–N 1.02 Å, order 0.99"], "dipole_D": 2.04, "symmetry_number": 2}, "Ru(CH2CHCH2)(NH2NH)(cod)": {"spin": "singlet", "reacting_bonds": ["Ru–N 2.07 Å, order 0.50; summed over that group's 2 donor atoms, 1.29"], "charges_e": ["Ru +0.41"], "dipole_D": 2.43, "symmetry_number": 1}, "CH3CHCH2": {"spin": "singlet", "reacting_bonds": ["H–C 1.10 Å, order 0.96"], "dipole_D": 0.39, "symmetry_number": 1}}, "reaction_enthalpy_at_298_K_kJ_mol": {"ωB97M-V": 17.4, "PW6B95-D3(BJ)": 16.4, "PBE0-D3(BJ)": 14.0, "r²SCAN-D4": 1.8, "range": "15.6 kJ/mol, 126% of their mean size", "signs": "too near zero to tell"}, "of_which_zero_point_kJ_mol": -4.8, "reaction_entropy_at_298_K_J_mol_K": 24.9, "ωB97M-V_reaction_free_energy_at_1_bar_kJ_mol": {"100 °C": 8.2, "200 °C": 5.9, "300 °C": 3.7, "400 °C": 1.5}, "paths": [{"whole_spin": "singlet", "tries": 168, "path": "The lowest that one search found. A lower one may exist.", "another_search": "Those tries were in two searches, and the other's path is 3.0 powers of ten slower at 300 °C in ωB97M-V.", "stages": [{"saddle_between": "the reactants' complex and the products' complex, by descents in DFT", "imaginary_mode_cm-1": "1104i", "enthalpy_over_the_free_reactants_at_298_K_kJ_mol": {"ωB97M-V": 99.5, "PW6B95-D3(BJ)": 92.7, "PBE0-D3(BJ)": 80.8, "r²SCAN-D4": 61.2, "range": "38.3 kJ/mol, 46% of their mean size", "signs": "agree"}, "of_which_zero_point_kJ_mol": -7.4, "entropy_at_298_K_J_mol_K": -168.8, "parting": ["Ru–C 2.45 Å, order 0.47; summed over that group's 3 donor atoms, 0.63", "H–N 1.42 Å, order 0.32"], "forming": ["Ru–N 2.09 Å, order 0.60; summed over that group's 2 donor atoms, 0.64", "H–C 1.29 Å, order 0.65"], "charge_on_the_first_reactants_atoms_e": 0.03, "structure_Å": "Ru 0.00 0.00 0.00; C -0.87 -1.98 -0.06; H -0.27 -2.66 -0.66; H -1.21 -2.42 0.89; C -1.77 -1.07 -0.70; H -2.68 -0.74 -0.19; C -1.34 -0.33 -1.81; H -1.98 0.47 -2.17; H -0.68 -0.76 -2.56; C -0.15 2.43 -0.26; H 0.45 2.60 -1.15; H 0.29 2.77 0.68; C -1.53 2.50 -0.41; H -1.92 2.39 -1.43; C -2.48 2.54 0.65; H -2.20 3.15 1.53; H -3.53 2.67 0.37; C 1.63 0.52 1.30; H 1.26 1.21 2.07; C 1.31 -0.85 1.47; H 0.71 -1.13 2.34; C 2.16 -1.99 0.95; H 3.06 -2.11 1.58; H 1.58 -2.92 1.06; C 2.54 -1.79 -0.52; H 3.52 -1.30 -0.61; H 2.65 -2.77 -1.01; C 1.50 -0.98 -1.28; H 0.96 -1.56 -2.04; C 1.58 0.40 -1.48; H 1.12 0.81 -2.39; C 2.71 1.23 -0.90; H 3.64 1.03 -1.46; H 2.49 2.30 -1.08; C 2.90 1.00 0.60; H 3.71 0.27 0.79; H 3.23 1.93 1.08; N -1.02 0.78 2.89; H -0.79 1.77 2.82; H -0.18 0.32 3.23; N -1.35 0.32 1.57; H -1.95 -0.47 1.73; H -2.19 1.38 1.11"}]}], "rates": {"°C": [100, 200, 300, 400], "log10_rate_constant_cm3_per_molecule_and_s": {"ωB97M-V": [-28.8, -25.9, -23.9, -22.5], "PW6B95-D3(BJ)": [-27.9, -25.1, -23.3, -21.9], "PBE0-D3(BJ)": [-26.2, -23.8, -22.2, -21.0], "r²SCAN-D4": [-23.5, -21.7, -20.4, -19.5], "range": [5.3, 4.2, 3.5, 3.0]}, "ωB97M-V_log10_chance_per_collision": [-19.4, -16.5, -14.6, -13.2], "ωB97M-V_limited_at_300_°C_by": "a saddle", "ωB97M-V_tunnelling_factor_at_the_highest_saddle": [2.4, 1.7, 1.4, 1.3]}, "doubts": ["Some of these results are doubtful; see the notes after them."], "notes_on_the_results": {"doubts": ["Only one of the two searches found the lowest saddle, and it found no other near it. So this pair's saddles are easily missed, and a far lower one may exist."]}, "run_times": ["search over shapes, conformers and spins, with the learned potential OrbMol-v2, 2 runs (34 to 37 atoms): 149 to 225 s each on 16 vCPUs (AMD EPYC, Intel Xeon).", "ωB97X-D3(BJ) relaxations and vibrations, and single points in four functionals, in PySCF, 2 runs (34 to 37 atoms): 7,292 to 11,285 s each on 16 vCPUs (AMD EPYC, Intel Xeon).", "search over shapes, conformers and spins, with the learned potential OrbMol-v2, 2 runs (6 to 9 atoms): 16 to 29 s each on 4 vCPUs (AMD EPYC).", "ωB97X-D3(BJ) relaxations and vibrations, and single points in four functionals, in PySCF, 2 runs (6 to 9 atoms): 35 to 117 s each on 4 vCPUs (AMD EPYC).", "search for a reaction's path, with the learned potential OrbMol-v2 (43 atoms): 2,902 s on 16 vCPUs (Intel Xeon).", "ωB97X-D3(BJ) saddle search and vibrations, and single points in four functionals, in PySCF, 2 runs (43 atoms): 8,936 to 24,927 s each on 32 vCPUs (AMD EPYC, Intel Xeon).", "search for a reaction's path, with the learned potential OrbMol-v2 (43 atoms): 3,326 s on 32 vCPUs (AMD EPYC)."]}